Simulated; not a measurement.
{"formula": "La4RhInGe4", "space_group": "C2/m", "property": "plasma frequency and Fermi velocity", "method": {"name": "r²SCAN", "program": "The DFT code and BoltzTraP2 26.3.1", "known_error": "In our tests on 28 metals, its plasma frequencies missed the measured ones by 13% in the median and were mostly too high, most of all in the magnets Fe and FeSn, at 1.7 and 2.6 times the measured."}, "notes": ["BoltzTraP2 interpolated the bands from 947 irreducible k-points. The sums over the Fermi surface are at 300 K, without spin–orbit coupling. The plasma frequency is Drude's, unscreened. All electrons are taken to have one mean free path λ, which isn't calculated. Correlations that make electrons heavier are left out.", "These are the figures of the magnetic order that is given, and can change much with that order."], "caution": "The crystal's structure or ground state is in some doubt; see the notes after the results.", "structure": {"cell": {"a": 21.234, "b": 4.478, "c": 10.824, "beta": 104.93}, "sites": [["La", "4i", 0.2757, 0, 0.1551], ["La", "4i", 0.3685, 0, 0.503], ["La", "4i", 0.3715, 0, 0.8605], ["La", "4i", 0.4603, 0, 0.2299], ["Rh", "4i", 0.2415, 0, 0.601], ["In", "2a", 0, 0, 0], ["In", "2c", 0, 0, 0.5], ["Ge", "4i", 0.0674, 0, 0.286], ["Ge", "4i", 0.1365, 0, 0.6953], ["Ge", "4i", 0.1411, 0, 0.9403], ["Ge", "4i", 0.1989, 0, 0.3582]], "relaxed_in": "r²SCAN", "starting_structure": "a guess, made by putting other elements into another crystal's structure, and relaxing or resizing it with learned potentials"}, "values": {"plasma_frequency_eV": 1.59, "rms_fermi_velocity_1e5_m_per_s": 2.1, "resistivity_times_mean_free_path_1e-16_ohm_m2": 44.4, "lowest_plasma_frequency_eV": 1.22, "highest_plasma_frequency_eV": 1.76, "resistivity_times_mean_free_path_along_best_axis_1e-16_ohm_m2": 37.0, "resistivity_times_mean_free_path_along_worst_axis_1e-16_ohm_m2": 70.8, "spin_polarisation_of_current_percent": -4}, "ground_state": {"method": "r²SCAN", "program": "dft", "energy_above_hull_meV_per_atom": 25, "magnetic_order": "ferromagnetic", "kind_of_order_is_decided_in_this_method": false}, "notes_on_the_results": {"notes": ["The plasma frequency is 1.76 eV at 23° from c, 1.72 along b and 1.22 at 8° from [101], with a root mean square of 1.59.", "The resistivity times λ is 37.0 × 10⁻¹⁶ Ω m² at 25° from [10−1], 37.9 along b and 70.8 at 12° from [101], with a harmonic mean of 44.4.", "The mean plasma frequency is 1.10 eV for the majority spin and 1.14 eV for the minority spin, which add in squares. In these sums the two spins have 0.26 and 0.28 states per eV and atom, with root-mean-square velocities of 2.10 and 2.10 × 10⁵ m/s. With one relaxation time, the current's spin polarisation is 4%, in favour of the minority spin.", "The remaining notes are on the crystal's structure and ground state.", "The magnetic order is undecided, since no order with opposed spins was tried. DFT often gives a metal weak moments that the real one lacks, so this one's may not be real."]}, "run_times": {"this_property": ["r²SCAN single point with band energies, 8 runs (20 atoms, 192 k-points, spin-polarised): from 1.9 min (bands at 320 k-points) to 3.9 min (bands at 474 k-points) on 16 vCPUs, summing to 24 min.", "BoltzTraP2, band interpolation and Boltzmann transport, 4 runs (20 atoms, 17 bands): from 3 s (60 irreducible k-points) to 5 s (947 irreducible k-points) on 4 vCPUs (Intel Xeon), summing to 14 s.", "Together these used 6.5 vCPU-hours."]}}